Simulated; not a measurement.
{"material": "Fm-3m Rb₂S(110) on Fd-3m Si(110)", "family": "junctions of semiconductors and insulators", "design": {"substrate": "Si", "film": "Rb2S", "fit": 1}, "method": "One abrupt interface between two stoichiometric slabs in vacuum, at 0 K, with the film strained to the substrate. Indices are on the axes of each space group's standard setting. Each crystal was relaxed beforehand in r²SCAN+rVV10 in VASP. The learned potential PET-MAD ranked its faces and endings, and with D3 chose the arrangement, and but for magnetic metals and some other magnets set the film's thinning and inner displacements and each slab's far face, which DFT holds as they are. r²SCAN+rVV10 in our DFT code (PAW, 480 eV, dipole correction) relaxed up to 6 Å on each side of the interface, and the same atoms of each slab alone, for up to three pairs of endings. The values are those of the pair with the highest work of separation less the cost of its two cuts, which is the potential's less what the bare slabs gain in DFT. Band edges are those of the unstrained bulk crystals in HSE06, plus any spin–orbit shift from r²SCAN in VASP, lined up by the atoms' potentials in each slab's middle, and followed to the interface along any field there.", "check_against_measurements": {"summary": "The valence offsets were compared with published measurements on 103 pairs, whatever face was measured, and the conduction offsets on 40, many of them derived from measured gaps. They were 0.91 and 0.93 eV off (root mean square). Half of the valence offsets were within 0.38 eV, but 19 missed by over 1 eV, and the worst by 3.9 eV. Sorted afterwards, those with a face that is said to be made neutral by a partly filled plane, or with a warning of a field, did no better than predicting no change, and those with a gap of over 6 eV were about 1.2 eV off. The work and the dipole are unchecked. About a fifth of the library was added after this comparison: most of its magnets, ordered alloys and semimetals, every crystal of over 24 atoms, and those with Pr, Nd or a noble gas.", "properties": {"valence offset": {"bar": "missed, with a mean error in a change of 0.92 eV, against a bar of 0.35 and 1.76 for predicting no change", "least_change_taken_as_resolved": "0.95 eV"}, "conduction offset": {"bar": "missed, with a mean error in a change of 0.70 eV, against a bar of 0.35 and 1.42 for predicting no change", "least_change_taken_as_resolved": "0.95 eV"}}}, "known_limit": "Our DFT code often warns that a k-mesh, which is shifted off Γ, lacks the crystal's symmetry. For 107 bulk crystals with that warning, the HSE06 gaps were within 0.1 eV of VASP's. Its effect on the slabs is untested.", "warnings": ["Nothing tests how far the two crystals would react in time, or whether this interface could be grown. Other faces, endings or oxygen contents can give very different values."], "caution": "Some of these results are doubtful; see the notes after them.", "substrate": {"formula": "Si", "space_group": "Fd-3m", "lattice_lengths_A": [5.431, 5.431, 5.431], "face": "(110)", "cells_in_the_ending": 1, "outer_planes_before_relaxing": "Si₂, Si₂ at 1.9 Å", "hse06_gap_eV": 1.12, "r2scan_rvv10_gap_without_spin_orbit_coupling_eV": 0.72, "spin_orbit_coupling_included": false, "bare_ionisation_energy_eV": 5.53, "bare_electron_affinity_eV": 4.41}, "film": {"formula": "Rb2S", "space_group": "Fm-3m", "lattice_lengths_A": [7.717, 7.717, 7.717], "face": "(110)", "cells_in_the_ending": 1, "outer_planes_before_relaxing": "Rb₂S, Rb₂S at 2.7 Å", "on_the_relaxed_bare_face": "each element's outermost atom lies at a depth of 0.0 Å for Rb and 0.2 Å for S", "note": "The lattice lengths are the unstrained crystal's, and the bare levels the strained film's.", "hse06_gap_eV": 2.96, "r2scan_rvv10_gap_without_spin_orbit_coupling_eV": 2.27, "spin_orbit_coupling_included": true, "bare_ionisation_energy_eV": 4.05, "bare_electron_affinity_eV": 1.09}, "fit": "1 cell of Rb₂S(110) on 2 of Si(110), with [1-10] along [001], in 41.7 Å² and 73 atoms; the film is strained by −0.5% and −0.5% in the plane and +0.5% along its normal", "values": {"valence_offset_eV": -1.85, "conduction_offset_eV": -0.01, "work_of_separation_J_per_m2": 0.93, "shortest_distance_across_A": 2.18, "interface_dipole_eV": -3.33, "alignment": "between types I and II, as the two conduction edges are nearly level"}, "standard_errors": {}, "definitions": {"valence_offset_eV": "The film's valence edge less the substrate's.", "conduction_offset_eV": "The film's conduction edge less the substrate's.", "work_of_separation_J_per_m2": "The energy to part the interface into two relaxed slabs, with the film still strained.", "shortest_distance_across_A": "The shortest distance between an atom of the substrate and one of the film.", "interface_dipole_eV": "How far joining raises the film's levels against the substrate's, from where a common vacuum level puts them."}, "search": ["the learned potential PET-MAD, with D3's dispersion, relaxed 32 placings, and has a work of separation of 0.98 J/m² for this one", "Si ends, before relaxing and in one cell of its face, in Si₂, Si₂ at 1.9 Å", "Rb₂S ends, before relaxing and in one cell of its face, in Rb₂S, Rb₂S at 2.7 Å", "the far face of Si, away from the interface, is capped with hydrogen, which the count of atoms includes"], "other_endings": [], "bonding": "shortest distance across 2.18 Å (S–Si, the film's atom first); contacts within 1.17 times their covalent radii and 0.7 Å of both atoms' shortest: S–Si 2.4 per nm² at 2.18 Å, Rb–Si 14.4 per nm² at 3.28–3.75 Å", "structure": {"cell_A": [[0.0, 5.431, 0.0], [-7.681, 0.0, 0.0], [0.0, 0.0, 56.0]], "symbols": "Si Si Si Si Si Si Si Si Si Si Si Si Si Si Si Si Si Si Si Si Si Si Si Si H H Si Si Si Si Si Si Si Si Si Si Si Si Si Si Si Si Si Si Si Si Si Si Si Si H H Rb Rb S Rb Rb S Rb Rb S Rb Rb S Rb Rb S Rb Rb S Rb Rb S", "substrate_atoms": 52, "positions_from_the_learned_potential_A": [[-3.83, 1.35, 8.75], [-1.91, 0.02, 8.75], [-1.91, 4.08, 10.65], [-3.83, 2.72, 10.65], [-3.84, 1.36, 12.56], [-1.92, 0.0, 12.56], [-1.92, 4.07, 14.48], [-3.84, 2.72, 14.48], [-3.84, 1.36, 16.4], [-1.92, 0.0, 16.4], [-1.92, 4.07, 18.32], [-3.84, 2.72, 18.32], [-3.84, 1.36, 20.24], [-1.92, 0.0, 20.24], [-1.92, 4.07, 22.16], [-3.84, 2.72, 22.16], [-3.84, 1.36, 24.08], [-1.92, 0.0, 24.08], [-1.91, 4.06, 25.97], [-3.84, 2.72, 26.01], [-3.85, 1.47, 28.03], [-1.98, 0.0, 27.86], [-2.08, 3.59, 29.22], [-3.85, 2.48, 30.22], [-3.83, 2.22, 7.53], [-1.91, 4.58, 7.53], [-7.67, 1.35, 8.75], [-5.75, 0.02, 8.75], [-5.75, 4.08, 10.65], [-7.67, 2.72, 10.65], [-7.68, 1.36, 12.56], [-5.76, 0.0, 12.56], [-5.76, 4.07, 14.48], [0.0, 2.72, 14.48], [0.0, 1.36, 16.4], [-5.76, 0.0, 16.4], [-5.76, 4.07, 18.32], [0.0, 2.72, 18.32], [0.0, 1.36, 20.24], [-5.76, 0.0, 20.24], [-5.76, 4.07, 22.16], [-7.68, 2.72, 22.16], [-7.68, 1.36, 24.08], [-5.76, 0.0, 24.08], [-5.77, 4.06, 25.97], [-0.0, 2.67, 26.08], [-0.0, 1.28, 28.06], [-5.71, 5.43, 27.86], [-5.62, 3.58, 29.21], [-0.01, 2.8, 29.91], [-7.67, 2.22, 7.53], [-5.75, 4.58, 7.53], [-5.87, 5.28, 48.46], [-1.84, 5.28, 48.47], [-0.01, 2.56, 48.23], [-1.94, 2.56, 45.62], [-5.75, 2.56, 45.62], [-3.85, 5.28, 45.77], [-5.76, 5.27, 42.93], [-1.92, 5.27, 42.93], [-0.0, 2.56, 42.93], [-1.92, 2.56, 40.19], [-5.76, 2.56, 40.19], [-3.84, 5.27, 40.19], [-5.76, 5.27, 37.45], [-1.92, 5.27, 37.45], [-0.0, 2.56, 37.45], [-1.98, 2.54, 34.75], [-5.7, 2.55, 34.74], [-3.85, 5.25, 34.73], [-5.67, 5.34, 31.97], [-2.02, 5.34, 31.98], [-0.01, 2.42, 32.06]], "relaxed_positions_A": [[-3.83, 1.35, 8.75], [-1.91, 0.02, 8.75], [-1.91, 4.08, 10.65], [-3.83, 2.72, 10.65], [-3.84, 1.36, 12.56], [-1.92, 0.0, 12.56], [-1.92, 4.07, 14.48], [-3.84, 2.72, 14.48], [-3.84, 1.36, 16.4], [-1.92, 0.0, 16.4], [-1.92, 4.07, 18.32], [-3.84, 2.72, 18.32], [-3.84, 1.36, 20.24], [-1.92, 0.0, 20.24], [-1.92, 4.07, 22.16], [-3.84, 2.72, 22.16], [-3.84, 1.36, 24.08], [-1.92, 0.0, 24.08], [-1.92, 4.06, 25.97], [-3.84, 2.72, 26.03], [-3.85, 1.46, 28.06], [-1.98, -0.02, 27.87], [-2.06, 3.54, 29.23], [-3.84, 2.53, 30.28], [-3.83, 2.22, 7.53], [-1.91, 4.58, 7.53], [-7.67, 1.35, 8.75], [-5.75, 0.02, 8.75], [-5.75, 4.08, 10.65], [-7.67, 2.72, 10.65], [-7.68, 1.36, 12.56], [-5.76, 0.0, 12.56], [-5.76, 4.07, 14.48], [0.0, 2.72, 14.48], [0.0, 1.36, 16.4], [-5.76, 0.0, 16.4], [-5.76, 4.07, 18.32], [0.0, 2.72, 18.32], [0.0, 1.36, 20.24], [-5.76, 0.0, 20.24], [-5.76, 4.07, 22.16], [-7.68, 2.72, 22.16], [-7.68, 1.36, 24.08], [-5.76, 0.0, 24.08], [-5.77, 4.06, 25.97], [-0.0, 2.67, 26.08], [-0.0, 1.27, 28.08], [-5.71, 5.41, 27.87], [-5.62, 3.53, 29.22], [-0.0, 2.79, 29.98], [-7.67, 2.22, 7.53], [-5.75, 4.58, 7.53], [-5.87, 5.27, 48.49], [-1.84, 5.27, 48.5], [-0.01, 2.56, 48.26], [-1.94, 2.55, 45.65], [-5.75, 2.55, 45.66], [-3.85, 5.27, 45.8], [-5.76, 5.27, 42.96], [-1.92, 5.27, 42.96], [-0.0, 2.55, 42.96], [-1.92, 2.55, 40.22], [-5.76, 2.55, 40.22], [-3.84, 5.27, 40.22], [-5.76, 5.27, 37.48], [-1.92, 5.27, 37.48], [-0.0, 2.55, 37.48], [-1.98, 2.55, 34.75], [-5.7, 2.55, 34.75], [-3.84, 5.26, 34.8], [-5.67, 5.33, 31.97], [-2.01, 5.33, 31.98], [-0.0, 2.42, 32.13]], "largest_force_eV_per_A": 0.009}, "notes_on_the_results": {"warnings": ["Alone, the slab of Si has states deep in its gap, as a face that isn't fully reconstructed does. Its bare levels, the dipole and the work may therefore be far from a real surface's, and so may the line-up where the crystals hardly bond.", "The joined cell has next to no gap in r²SCAN, so the offsets depend on how the states there are filled."]}, "run_times": ["structure search with the learned potential PET-MAD and D3 (73 atoms): 158 s on 16 vCPUs (AMD EPYC).", "r²SCAN+rVV10 potentials and edges of a bulk crystal in our DFT code, 2 runs (2 to 3 atoms): 4 to 5 s each on 16 vCPUs (AMD EPYC, Intel Xeon).", "HSE06 band edges of a bulk crystal in our DFT code, 2 runs (2 to 3 atoms): 5 to 6 s each on 16 vCPUs (AMD EPYC, Intel Xeon).", "r²SCAN+rVV10 relaxation of a slab in our DFT code, 3 runs (21 to 73 atoms): 16 to 74 s each on 16 vCPUs (AMD EPYC, Intel Xeon).", "r²SCAN+rVV10 single point of a slab in our DFT code, 3 runs (21 to 73 atoms): 9 to 41 s each on 16 vCPUs (AMD EPYC)."]}